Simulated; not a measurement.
{"formula": "Y2IrAl4Ge2", "space_group": "I4/mmm", "property": "plasma frequency and Fermi velocity", "method": {"name": "r²SCAN", "program": "The DFT code and BoltzTraP2 26.3.1", "known_error": "In our tests on 28 metals, its plasma frequencies missed the measured ones by 13% in the median and were mostly too high, most of all in the magnets Fe and FeSn, at 1.7 and 2.6 times the measured."}, "notes": ["BoltzTraP2 interpolated the bands from 918 irreducible k-points. The sums over the Fermi surface are at 300 K, without spin–orbit coupling. The plasma frequency is Drude's, unscreened. All electrons are taken to have one mean free path λ, which isn't calculated. Correlations that make electrons heavier are left out."], "structure": {"cell": {"a": 4.205, "c": 19.559}, "sites": [["Y", "4e", 0, 0, 0.1845], ["Ir", "2a", 0, 0, 0], ["Al", "8g", 0, 0.5, 0.0683], ["Ge", "4e", 0, 0, 0.3362]], "relaxed_in": "r²SCAN", "starting_structure": "a guess, made by putting other elements into another crystal's structure, and relaxing or resizing it with learned potentials"}, "values": {"plasma_frequency_eV": 3.18, "rms_fermi_velocity_1e5_m_per_s": 5.85, "resistivity_times_mean_free_path_1e-16_ohm_m2": 29.4, "lowest_plasma_frequency_eV": 1.85, "highest_plasma_frequency_eV": 3.66, "resistivity_times_mean_free_path_along_best_axis_1e-16_ohm_m2": 22.1, "resistivity_times_mean_free_path_along_worst_axis_1e-16_ohm_m2": 87.3}, "ground_state": {"method": "r²SCAN", "program": "dft", "energy_above_hull_meV_per_atom": 0, "magnetic_order": "none"}, "notes_on_the_results": {"notes": ["The plasma frequency is 3.66 eV in the ab plane and 1.85 along c, with a root mean square of 3.18. On their own k-mesh, these sums have 0.22 states per eV and atom at the Fermi level.", "The resistivity times λ is 22.1 × 10⁻¹⁶ Ω m² in the ab plane and 87.3 along c, with a harmonic mean of 29.4."]}, "run_times": {"this_property": ["r²SCAN single point with band energies (9 atoms, 256 k-points, bands at 60 k-points): 13 s on 4 vCPUs (AMD EPYC).", "r²SCAN single point with band energies, 6 runs (9 atoms, 256 k-points): from 8 s (bands at 157 k-points) to 17 s (bands at 918 k-points) on 16 vCPUs (AMD EPYC), summing to 71 s.", "BoltzTraP2, band interpolation and Boltzmann transport, 4 runs (9 atoms): from 3 s (3 bands, 60 irreducible k-points) to 10 s (4 bands, 918 irreducible k-points) on 4 vCPUs (AMD EPYC), summing to 21 s.", "Together these used 21 vCPU-minutes."]}}